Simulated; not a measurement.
{"material": "Fd-3m TiW(100) [bcc (100)] on I4/mmm Sr₂ZnN₂(001)", "family": "metals on semiconductors and insulators", "design": {"substrate": "Sr2ZnN2", "film": "TiW", "fit": 1}, "method": "One abrupt interface between two stoichiometric slabs in vacuum, at 0 K, with the film strained to the substrate. Indices are on the axes of each space group's standard setting. Each crystal was relaxed beforehand in r²SCAN+rVV10 in VASP. The learned potential PET-MAD ranked its faces and endings, and with D3 chose the arrangement, and but for magnetic metals and some other magnets set the film's thinning and inner displacements and each slab's far face, which DFT holds as they are. r²SCAN+rVV10 in our DFT code (PAW, 480 eV, dipole correction) relaxed up to 6 Å on each side of the interface, and the same atoms of each slab alone, for up to three pairs of endings. The values are those of the pair with the highest work of separation less the cost of its two cuts, which is the potential's less what the bare slabs gain in DFT. Band edges are those of the unstrained bulk crystals in HSE06, plus any spin–orbit shift from r²SCAN in VASP, lined up by the atoms' potentials in each slab's middle, and followed to the interface along any field there.", "check_against_measurements": {"summary": "The barriers were compared with published measurements on 249 pairs, whatever face was measured and with a pair's two barriers related by its measured gap, and were 0.45 eV off for electrons and 0.53 for holes (root mean square), with the largest misses on wide gaps. Their differences between two substrates under one metal beat predicting none, though for electrons only narrowly without the gaps of over 5 eV, but those between two metals on one substrate didn't: they were 0.44 eV off against 0.38, though 70% of those measured at 0.2 eV or more had the right sign. The works were compared with those of 62 pairs, mostly from liquid drops on ceramics or glass and then raised by 28% (the median by which the solid metals' calculated surface energies exceed their liquids' measured surface tensions), and were 0.76 J/m² too high on average, most of all on nitrides, SiC and diamond, and their differences were worse than predicting none (1.04 against 0.54 J/m²). The dipole is unchecked. Where two metals' barriers were calculated to differ by 0.65 eV or more, the measured difference was typically a third of that, so a ranking of metals is the calculation's, and may not hold in real contacts. The 25 electron barriers that were calculated at 0.6 eV or less, with 1.5 eV or more for holes, were 0.5 eV too low on average. About a fifth of the library was added after this comparison: most of its magnets, ordered alloys and semimetals, every crystal of over 24 atoms, and those with Pr, Nd or a noble gas. Eleven electron barriers with those metals, seven of them Cr's, were then 0.77 eV off, or 0.43 without Cr on BN, which was 2.2 eV too low. Three more were stopped unfinished.", "properties": {"electron barrier": {"bar": "missed, with an error in a change of substrate of 0.63 eV, against a bar of 0.40 and 1.31 for predicting no change", "least_change_taken_as_resolved": "0.65 eV"}, "hole barrier": {"bar": "missed, with an error in a change of substrate of 0.80 eV, against a bar of 0.40 and 1.71 for predicting no change", "least_change_taken_as_resolved": "0.8 eV"}}, "failed": {"a barrier's change between two metals on one substrate": "an error of 0.44 eV, against a bar of 0.40 and 0.38 for predicting no change", "work of separation": "an error in a change of 1.04 J/m², against a bar of 0.45 and 0.54 for predicting no change"}}, "known_limit": "Against measurements of liquid metals on crystals with a gap, this method's works of separation did worse than predicting no change. They are those of ideal, clean faces, and can be many times the measured ones, above all on diamond, SiC and nitrides. Our DFT code often warns that a k-mesh, which is shifted off Γ, lacks the crystal's symmetry. For 107 bulk crystals with that warning, the HSE06 gaps were within 0.1 eV of VASP's. Its effect on the slabs is untested.", "warnings": ["TiW is a small ordered cell, which stands for a crystal whose mixed atoms are usually disordered.", "Nothing tests how far the two crystals would react in time, or whether this interface could be grown. Other faces, endings or oxygen contents can give very different values."], "caution": "Some of these results are doubtful; see the notes after them.", "substrate": {"formula": "Sr2ZnN2", "space_group": "I4/mmm", "lattice_lengths_A": [3.841, 3.841, 12.784], "face": "(001)", "cells_in_the_ending": 1, "outer_planes_before_relaxing": "SrN, Zn at 2.0 Å", "on_the_relaxed_bare_face": "each element's outermost atom lies at a depth of 0.0 Å for Sr, 0.2 Å for N and 2.1 Å for Zn", "hse06_gap_eV": 1.62, "r2scan_rvv10_gap_without_spin_orbit_coupling_eV": 1.08, "spin_orbit_coupling_included": true, "bare_ionisation_energy_eV": 2.22, "bare_electron_affinity_eV": 0.6}, "film": {"formula": "TiW", "space_group": "Fd-3m", "lattice_lengths_A": [6.341, 6.341, 6.341], "face": "(100)", "cells_in_the_ending": 1, "outer_planes_before_relaxing": "TiW, TiW at 1.6 Å", "on_the_relaxed_bare_face": "each element's outermost atom lies at a depth of 0.0 Å for Ti and 0.3 Å for W", "note": "The lattice lengths are the unstrained crystal's, and the bare levels the strained film's.", "bare_work_function_eV": 4.15}, "fit": "4 cells of TiW(100) on 5 of Sr₂ZnN₂(001), with [01-1] along [2-10], in 73.8 Å² and 164 atoms; the film is strained by −4.2% and −4.2% in the plane and +4.8% along its normal", "values": {"electron_barrier_eV": 0.31, "hole_barrier_eV": 1.31, "work_of_separation_J_per_m2": 2.02, "shortest_distance_across_A": 1.85, "interface_dipole_eV": 3.24}, "standard_errors": {"electron_barrier_eV": 0.06, "hole_barrier_eV": 0.06, "interface_dipole_eV": 0.06}, "definitions": {"electron_barrier_eV": "The substrate's conduction edge less the Fermi level.", "hole_barrier_eV": "The Fermi level less the substrate's valence edge.", "work_of_separation_J_per_m2": "The energy to part the interface into two relaxed slabs, with the film still strained.", "shortest_distance_across_A": "The shortest distance between an atom of the substrate and one of the film.", "interface_dipole_eV": "How far joining raises the film's levels against the substrate's, from where a common vacuum level puts them.", "standard_errors": "Rough allowances for tied endings, a field in a slab, charge in r²SCAN's bands or a semimetal's gap on the k-mesh. They aren't statistical, and leave out the method's own error."}, "search": ["the learned potential PET-MAD, with D3's dispersion, relaxed 32 placings, and has a work of separation of 2.06 J/m² for this one", "Sr₂ZnN₂ ends, before relaxing and in one cell of its face, in SrN, Zn at 2.0 Å", "TiW ends, before relaxing and in one cell of its face, in TiW, TiW at 1.6 Å", "TiW's indices are on its ordered cell's axes, and its (100) is the (100) face of its parent bcc"], "other_endings": [], "bonding": "shortest distance across 1.85 Å (W–N, the film's atom first); contacts within 1.17 times their covalent radii and 0.7 Å of both atoms' shortest: W–N 2.7 per nm² at 1.85–1.89 Å, Ti–N 4.1 per nm² at 1.93–1.95 Å, Ti–Sr 2.7 per nm² at 2.96–3.67 Å, W–Sr 2.7 per nm² at 3.18–3.31 Å", "structure": {"cell_A": [[3.841, 7.682, 0.0], [-7.682, 3.841, 0.0], [0.0, 0.0, 50.4]], "symbols": "Sr N Zn N Sr Sr N Zn N Sr Sr N Zn N Sr Sr N Zn N Sr Sr N Zn N Sr Sr N Zn N Sr Sr N Zn N Sr Sr N Zn N Sr Sr N Zn N Sr Sr N Zn N Sr Sr N Zn N Sr Sr N Zn N Sr Sr N Zn N Sr Sr N Zn N Sr Sr N Zn N Sr Sr N Zn N Sr Sr N Zn N Sr Sr N Zn N Sr Sr N Zn N Sr Sr N Zn N Sr Ti W Ti W Ti W Ti W Ti W Ti W Ti W Ti W Ti W Ti W Ti W Ti W Ti W Ti W Ti W Ti W Ti W Ti W Ti W Ti W Ti W Ti W Ti W Ti W Ti W Ti W Ti W Ti W Ti W Ti W Ti W Ti W", "substrate_atoms": 100, "positions_from_the_learned_potential_A": [[0.01, 7.68, 6.56], [-1.92, 5.76, 6.85], [-1.92, 5.76, 8.67], [-1.92, 5.76, 10.49], [-0.0, 7.68, 10.68], [-1.92, 5.76, 13.02], [-0.0, 7.68, 13.22], [-0.0, 7.68, 15.04], [-0.0, 7.68, 16.87], [-1.92, 5.76, 17.06], [-0.0, 7.68, 19.41], [-1.92, 5.76, 19.61], [-1.92, 5.76, 21.43], [-1.92, 5.76, 23.26], [-0.0, 7.68, 23.46], [-1.91, 5.77, 25.8], [0.0, 7.68, 25.96], [-3.8, 3.97, 27.76], [-3.73, 4.02, 29.61], [-1.76, 5.87, 30.08], [-3.84, 3.84, 6.56], [-1.92, 9.6, 6.85], [-1.92, 9.6, 8.67], [-1.92, 9.6, 10.49], [-3.85, 3.84, 10.68], [-1.92, 9.6, 13.02], [-3.84, 3.84, 13.22], [-3.84, 3.84, 15.04], [-3.84, 3.84, 16.87], [-1.92, 9.6, 17.06], [-3.84, 3.84, 19.41], [-1.92, 9.6, 19.61], [-1.92, 9.6, 21.43], [-1.92, 9.6, 23.26], [-3.84, 3.84, 23.46], [-1.92, 9.61, 25.77], [-3.84, 3.85, 25.98], [-3.76, 7.65, 28.0], [-3.82, 7.74, 29.93], [-1.93, 9.71, 29.64], [-3.84, 7.68, 6.56], [-5.76, 5.76, 6.85], [-5.76, 5.76, 8.67], [-5.76, 5.76, 10.49], [-3.85, 7.68, 10.68], [-5.76, 5.76, 13.02], [-3.84, 7.68, 13.22], [-3.84, 7.68, 15.04], [-3.84, 7.68, 16.87], [-5.76, 5.76, 17.06], [-3.84, 7.68, 19.41], [-5.76, 5.76, 19.61], [-5.76, 5.76, 21.43], [-5.76, 5.76, 23.26], [-3.84, 7.68, 23.46], [-5.76, 5.77, 25.78], [-3.83, 7.67, 26.19], [3.78, 7.64, 27.77], [3.66, 7.6, 29.62], [-5.73, 5.71, 29.67], [-7.68, 3.84, 6.56], [1.92, 5.76, 6.85], [1.92, 5.76, 8.67], [1.92, 5.76, 10.49], [3.84, 7.68, 10.68], [1.92, 5.76, 13.02], [3.84, 7.68, 13.22], [3.84, 7.68, 15.04], [3.84, 7.68, 16.87], [1.92, 5.76, 17.06], [3.84, 7.68, 19.41], [1.92, 5.76, 19.61], [1.92, 5.76, 21.43], [1.92, 5.76, 23.26], [3.84, 7.68, 23.46], [1.93, 5.75, 25.77], [3.84, 7.68, 25.98], [0.02, 3.82, 27.88], [0.09, 3.71, 29.78], [1.87, 5.59, 29.54], [0.01, 3.84, 6.56], [-1.92, 1.92, 6.85], [-1.92, 1.92, 8.67], [-1.92, 1.92, 10.49], [-0.0, 3.84, 10.68], [-1.92, 1.92, 13.02], [-0.0, 3.84, 13.22], [-0.0, 3.84, 15.04], [-0.0, 3.84, 16.87], [-1.92, 1.92, 17.06], [-0.0, 3.84, 19.41], [-1.92, 1.92, 19.61], [-1.92, 1.92, 21.43], [-1.92, 1.92, 23.26], [-0.0, 3.84, 23.46], [-1.93, 1.92, 25.73], [-0.01, 3.84, 26.09], [-0.02, 7.66, 27.75], [0.07, 7.69, 29.59], [-1.94, 2.04, 29.38], [-1.25, 4.32, 43.84], [-2.21, 7.2, 43.58], [-0.3, 6.24, 42.12], [-3.18, 5.28, 42.11], [-2.22, 7.2, 40.48], [-1.26, 4.32, 40.45], [-3.18, 5.28, 38.81], [-0.3, 6.24, 38.81], [-1.24, 4.32, 37.18], [-2.23, 7.19, 37.17], [-0.28, 6.19, 35.54], [-3.16, 5.33, 35.54], [-2.03, 6.99, 33.55], [-1.3, 4.32, 33.82], [-3.7, 4.1, 31.5], [0.48, 7.69, 31.46], [0.67, 8.16, 43.84], [-4.13, 3.36, 43.58], [-2.22, 2.4, 42.12], [-1.25, 9.12, 42.11], [-4.14, 3.36, 40.48], [0.66, 8.16, 40.45], [-1.26, 9.12, 38.81], [-2.22, 2.4, 38.81], [0.66, 8.15, 37.17], [-4.15, 3.37, 37.17], [-2.18, 2.42, 35.59], [-1.32, 9.08, 35.54], [-4.13, 3.37, 34.09], [0.69, 8.12, 34.09], [-1.28, 9.26, 32.49], [-2.22, 2.23, 32.47], [-5.1, 6.24, 43.84], [1.63, 5.28, 43.58], [-4.14, 8.16, 42.12], [0.67, 3.36, 42.11], [1.62, 5.28, 40.48], [-5.1, 6.24, 40.45], [0.66, 3.36, 38.81], [-4.14, 8.16, 38.81], [-5.11, 6.28, 37.15], [1.63, 5.26, 37.18], [-4.18, 8.12, 35.31], [0.68, 3.43, 35.41], [1.52, 5.48, 33.33], [-5.04, 6.35, 33.67], [0.23, 3.39, 31.7], [-3.94, 8.06, 31.89], [-3.18, 10.08, 43.84], [-0.29, 1.44, 43.58], [-6.06, 4.32, 42.12], [2.59, 7.2, 42.11], [-0.3, 1.44, 40.48], [-3.18, 10.08, 40.45], [2.58, 7.2, 38.81], [-6.06, 4.32, 38.81], [-3.19, 10.06, 37.14], [-0.28, 1.45, 37.16], [-6.07, 4.38, 35.51], [2.61, 7.14, 35.56], [-0.29, 1.46, 33.94], [-3.25, 10.02, 33.84], [3.2, 7.57, 31.46], [-6.05, 4.34, 32.58]], "relaxed_positions_A": [[0.01, 7.68, 6.56], [-1.92, 5.76, 6.85], [-1.92, 5.76, 8.67], [-1.92, 5.76, 10.49], [-0.0, 7.68, 10.68], [-1.92, 5.76, 13.02], [0.0, 7.68, 13.22], [0.0, 7.68, 15.04], [0.0, 7.68, 16.87], [-1.92, 5.76, 17.06], [0.0, 7.68, 19.41], [-1.92, 5.76, 19.61], [-1.92, 5.76, 21.43], [-1.92, 5.76, 23.26], [0.0, 7.68, 23.46], [-1.89, 5.71, 25.75], [0.04, 7.7, 25.97], [-3.8, 3.96, 27.78], [-3.8, 3.96, 29.63], [-1.85, 5.91, 30.1], [-3.84, 3.84, 6.56], [-1.92, 9.6, 6.85], [-1.92, 9.6, 8.67], [-1.92, 9.6, 10.49], [-3.85, 3.84, 10.68], [-1.92, 9.6, 13.02], [-3.84, 3.84, 13.22], [-3.84, 3.84, 15.04], [-3.84, 3.84, 16.87], [-1.92, 9.6, 17.06], [-3.84, 3.84, 19.41], [-1.92, 9.6, 19.61], [-1.92, 9.6, 21.43], [-1.92, 9.6, 23.26], [-3.84, 3.84, 23.46], [-1.88, 9.65, 25.76], [-3.83, 3.84, 25.99], [-3.17, 7.68, 27.64], [-4.01, 7.69, 30.37], [-1.98, 9.64, 29.81], [-3.84, 7.68, 6.56], [-5.76, 5.76, 6.85], [-5.76, 5.76, 8.67], [-5.76, 5.76, 10.49], [-3.85, 7.68, 10.68], [-5.76, 5.76, 13.02], [-3.84, 7.68, 13.22], [-3.84, 7.68, 15.04], [-3.84, 7.68, 16.87], [-5.76, 5.76, 17.06], [-3.84, 7.68, 19.41], [-5.76, 5.76, 19.61], [-5.76, 5.76, 21.43], [-5.76, 5.76, 23.26], [-3.84, 7.68, 23.46], [-5.76, 5.81, 25.8], [-3.98, 7.67, 25.96], [3.84, 7.6, 27.82], [3.68, 7.6, 29.67], [-5.66, 5.79, 29.64], [-7.68, 3.84, 6.56], [1.92, 5.76, 6.85], [1.92, 5.76, 8.67], [1.92, 5.76, 10.49], [3.84, 7.68, 10.68], [1.92, 5.76, 13.02], [3.84, 7.68, 13.22], [3.84, 7.68, 15.04], [3.84, 7.68, 16.87], [1.92, 5.76, 17.06], [3.84, 7.68, 19.41], [1.92, 5.76, 19.61], [1.92, 5.76, 21.43], [1.92, 5.76, 23.26], [3.84, 7.68, 23.46], [1.92, 5.76, 25.8], [3.85, 7.7, 26.03], [-0.08, 3.91, 27.89], [0.06, 3.72, 29.77], [1.93, 5.56, 29.55], [0.01, 3.84, 6.56], [-1.92, 1.92, 6.85], [-1.92, 1.92, 8.67], [-1.92, 1.92, 10.49], [-0.0, 3.84, 10.68], [-1.92, 1.92, 13.02], [0.0, 3.84, 13.22], [0.0, 3.84, 15.04], [0.0, 3.84, 16.87], [-1.92, 1.92, 17.06], [0.0, 3.84, 19.41], [-1.92, 1.92, 19.61], [-1.92, 1.92, 21.43], [-1.92, 1.92, 23.26], [0.0, 3.84, 23.46], [-1.95, 1.87, 25.77], [-0.03, 3.82, 26.08], [-0.41, 7.58, 27.79], [0.1, 7.63, 29.69], [-1.97, 1.97, 29.39], [-1.21, 4.33, 44.01], [-2.17, 7.22, 43.74], [-0.25, 6.25, 42.28], [-3.13, 5.29, 42.28], [-2.17, 7.21, 40.64], [-1.21, 4.33, 40.62], [-3.13, 5.29, 38.98], [-0.25, 6.25, 38.98], [-1.21, 4.32, 37.3], [-2.19, 7.21, 37.31], [-0.23, 6.21, 35.68], [-3.12, 5.33, 35.69], [-2.0, 6.9, 33.64], [-1.23, 4.32, 33.96], [-3.73, 4.03, 31.55], [0.48, 7.64, 31.54], [0.71, 8.17, 44.01], [-4.09, 3.38, 43.74], [-2.17, 2.41, 42.28], [-1.21, 9.13, 42.28], [-4.09, 3.37, 40.64], [0.71, 8.17, 40.62], [-1.21, 9.13, 38.98], [-2.17, 2.41, 38.98], [0.71, 8.18, 37.29], [-4.11, 3.38, 37.31], [-2.14, 2.41, 35.71], [-1.27, 9.08, 35.66], [-4.05, 3.41, 34.18], [0.75, 8.08, 34.17], [-1.22, 9.27, 32.65], [-2.2, 2.25, 32.54], [-5.05, 6.25, 44.01], [1.68, 5.3, 43.74], [-4.09, 8.17, 42.28], [0.71, 3.37, 42.28], [1.67, 5.29, 40.64], [-5.05, 6.25, 40.62], [0.71, 3.37, 38.98], [-4.09, 8.17, 38.98], [-5.07, 6.28, 37.27], [1.68, 5.27, 37.34], [-4.14, 8.14, 35.41], [0.73, 3.45, 35.62], [1.46, 5.44, 33.45], [-5.07, 6.32, 33.89], [0.18, 3.39, 31.69], [-4.02, 8.08, 32.17], [-3.13, 10.09, 44.01], [-0.25, 1.45, 43.74], [-6.01, 4.33, 42.28], [2.63, 7.21, 42.28], [-0.25, 1.45, 40.64], [-3.13, 10.09, 40.62], [2.63, 7.21, 38.98], [-6.01, 4.33, 38.98], [-3.14, 10.08, 37.27], [-0.24, 1.46, 37.32], [-6.02, 4.35, 35.61], [2.64, 7.14, 35.71], [-0.26, 1.52, 34.05], [-3.23, 10.06, 33.98], [3.18, 7.63, 31.55], [-6.06, 4.39, 32.62]], "largest_force_eV_per_A": 0.074}, "notes_on_the_results": {"warnings": ["The slab of Sr₂ZnN₂ carries a field, by which its levels are put 0.42 eV lower at the interface than in its middle. The values are less sure for that.", "Alone, the slab of Sr₂ZnN₂ has states deep in its gap, as a face that isn't fully reconstructed does. Its bare levels, the dipole and the work may therefore be far from a real surface's, and so may the line-up where the crystals hardly bond.", "The joined cell has rearranged, moving an atom of W in TiW by 1.8 Å, and another search could end elsewhere.", "The crystals have begun to react or mix, and the values include that. These atoms have lost at least half of their shortest bonds to their own crystal, and are bonded to the other: 1 N of Sr₂ZnN₂ (from Zn to W)."]}, "run_times": ["structure search with the learned potential PET-MAD and D3 (164 atoms): 215 s on 16 vCPUs (Intel Xeon).", "r²SCAN+rVV10 potentials and edges of a bulk crystal in our DFT code (5 atoms): 4 s on 16 vCPUs (AMD EPYC).", "HSE06 band edges of a bulk crystal in our DFT code (5 atoms): 6 s on 16 vCPUs (AMD EPYC).", "r²SCAN+rVV10 relaxation of a slab in our DFT code, 2 runs (164 atoms): 1,055 to 3,745 s each on 16 vCPUs (AMD EPYC).", "r²SCAN+rVV10 single point of a slab in our DFT code (164 atoms): 2,498 s on 60 vCPUs (Intel Xeon).", "r²SCAN+rVV10 relaxation of a slab in our DFT code, 2 runs (64 to 100 atoms): 61 to 92 s each on 16 vCPUs (AMD EPYC, Intel Xeon).", "r²SCAN+rVV10 single point of a slab in our DFT code, 2 runs (64 to 100 atoms): 41 to 142 s each on 16 vCPUs (AMD EPYC, Intel Xeon)."]}